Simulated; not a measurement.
{"material": "R-3m PtCoO₂(01-12) on F-43m TaRuSb(110)", "family": "metals on semiconductors and insulators", "design": {"substrate": "TaRuSb", "film": "PtCoO2", "fit": 1}, "method": "One abrupt interface between two stoichiometric slabs in vacuum, at 0 K, with the film strained to the substrate. Indices are on the axes of each space group's standard setting. Each crystal was relaxed beforehand in r²SCAN+rVV10 in VASP. The learned potential PET-MAD ranked its faces and endings, and with D3 chose the arrangement, and but for magnetic metals and some other magnets set the film's thinning and inner displacements and each slab's far face, which DFT holds as they are. r²SCAN+rVV10 in our DFT code (PAW, 480 eV, dipole correction) relaxed up to 6 Å on each side of the interface, and the same atoms of each slab alone, for up to three pairs of endings. The values are those of the pair with the highest work of separation less the cost of its two cuts, which is the potential's. Band edges are those of the unstrained bulk crystals in HSE06, plus any spin–orbit shift from r²SCAN in VASP, lined up by the atoms' potentials in each slab's middle, and followed to the interface along any field there.", "check_against_measurements": {"summary": "The barriers were compared with published measurements on 249 pairs, whatever face was measured and with a pair's two barriers related by its measured gap, and were 0.45 eV off for electrons and 0.53 for holes (root mean square), with the largest misses on wide gaps. Their differences between two substrates under one metal beat predicting none, though for electrons only narrowly without the gaps of over 5 eV, but those between two metals on one substrate didn't: they were 0.44 eV off against 0.38, though 70% of those measured at 0.2 eV or more had the right sign. The works were compared with those of 62 pairs, mostly from liquid drops on ceramics or glass and then raised by 28% (the median by which the solid metals' calculated surface energies exceed their liquids' measured surface tensions), and were 0.76 J/m² too high on average, most of all on nitrides, SiC and diamond, and their differences were worse than predicting none (1.04 against 0.54 J/m²). The dipole is unchecked. Where two metals' barriers were calculated to differ by 0.65 eV or more, the measured difference was typically a third of that, so a ranking of metals is the calculation's, and may not hold in real contacts. The 25 electron barriers that were calculated at 0.6 eV or less, with 1.5 eV or more for holes, were 0.5 eV too low on average. About a fifth of the library was added after this comparison: most of its magnets, ordered alloys and semimetals, every crystal of over 24 atoms, and those with Pr, Nd or a noble gas. Eleven electron barriers with those metals, seven of them Cr's, were then 0.77 eV off, or 0.43 without Cr on BN, which was 2.2 eV too low. Three more were stopped unfinished.", "properties": {"electron barrier": {"bar": "missed, with an error in a change of substrate of 0.63 eV, against a bar of 0.40 and 1.31 for predicting no change", "least_change_taken_as_resolved": "0.65 eV"}, "hole barrier": {"bar": "missed, with an error in a change of substrate of 0.80 eV, against a bar of 0.40 and 1.71 for predicting no change", "least_change_taken_as_resolved": "0.8 eV"}}, "failed": {"a barrier's change between two metals on one substrate": "an error of 0.44 eV, against a bar of 0.40 and 0.38 for predicting no change", "work of separation": "an error in a change of 1.04 J/m², against a bar of 0.45 and 0.54 for predicting no change"}}, "warnings": ["Nothing tests whether the two crystals would react, or whether this interface could be grown. Other faces, endings or oxygen contents can give very different values."], "caution": "Some of these results are doubtful; see the notes after them.", "substrate": {"formula": "TaRuSb", "space_group": "F-43m", "lattice_lengths_A": [6.141, 6.141, 6.141], "face": "(110)", "cells_in_the_ending": 1, "outer_planes_before_relaxing": "TaRuSb, TaRuSb at 2.2 Å", "hse06_gap_eV": 1.25, "r2scan_rvv10_gap_without_spin_orbit_coupling_eV": 0.86, "spin_orbit_coupling_included": true, "bare_ionisation_energy_eV": 4.77, "bare_electron_affinity_eV": 3.52}, "film": {"formula": "PtCoO2", "space_group": "R-3m", "lattice_lengths_A": [2.815, 2.815, 17.819], "face": "(01-12)", "cells_in_the_ending": 1, "outer_planes_before_relaxing": "O, PtCo at 0.5 Å, O at 1.1 Å, O at 2.4 Å", "note": "The lattice lengths are the unstrained crystal's, and the bare levels the strained film's.", "bare_work_function_eV": 5.03}, "fit": "3 cells of PtCoO₂(01-12) on 2 of TaRuSb(110), with [01-1-1] along [001], in 53.3 Å² and 126 atoms; the film is strained by +2.8% and −0.3% in the plane and −0.8% along its normal", "values": {"electron_barrier_eV": 0.62, "hole_barrier_eV": 0.63, "work_of_separation_J_per_m2": 3.04, "shortest_distance_across_A": 2.01, "interface_dipole_eV": 0.89}, "standard_errors": {}, "definitions": {"electron_barrier_eV": "The substrate's conduction edge less the Fermi level.", "hole_barrier_eV": "The Fermi level less the substrate's valence edge.", "work_of_separation_J_per_m2": "The energy to part the interface into two relaxed slabs, with the film still strained.", "shortest_distance_across_A": "The shortest distance between an atom of the substrate and one of the film.", "interface_dipole_eV": "How far joining raises the film's levels against the substrate's, from where a common vacuum level puts them."}, "search": ["the learned potential PET-MAD, with D3's dispersion, relaxed 32 placings, and has a work of separation of 3.30 J/m² for this one", "TaRuSb ends, before relaxing and in one cell of its face, in TaRuSb, TaRuSb at 2.2 Å", "PtCoO₂ ends, before relaxing and in one cell of its face, in O, PtCo at 0.5 Å, O at 1.1 Å, O at 2.4 Å"], "other_endings": [], "bonding": "shortest distance across 2.01 Å (O–Ta, the film's atom first); contacts within 1.17 times their covalent radii and 0.7 Å of both atoms' shortest: O–Ta 5.6 per nm² at 2.01–2.12 Å, Co–Sb 5.6 per nm² at 2.58–3.01 Å, Pt–Ru 5.6 per nm² at 2.65–3.10 Å, Pt–Ta 1.9 per nm² at 2.66 Å, Co–Ta 1.9 per nm² at 2.72 Å", "structure": {"cell_A": [[0.0, 6.141, 0.0], [-8.684, 0.0, 0.0], [0.0, 0.0, 48.0]], "symbols": "Ta Ru Sb Ta Ru Sb Ta Ru Sb Ta Ru Sb Ta Ru Sb Ta Ru Sb Ta Ru Sb Ta Ru Sb Ta Ru Sb Ta Ru Sb Ta Ru Sb Ta Ru Sb Ta Ru Sb Ta Ru Sb Ta Ru Sb Ta Ru Sb Ta Ru Sb Ta Ru Sb Ta Ru Sb Ta Ru Sb Ta Ru Sb Ta Ru Sb O Co Pt O O Co Pt O O Co Pt O O Co Pt O O Co Pt O O Co Pt O O Co Pt O O Co Pt O O Co Pt O O Co Pt O O Co Pt O O Co Pt O O Co Pt O O Co Pt O O Co Pt O", "substrate_atoms": 66, "positions_from_the_learned_potential_A": [[-4.34, 6.14, 7.37], [-2.17, 4.65, 7.37], [-4.34, 2.97, 7.06], [-2.17, 3.09, 9.34], [-4.34, 1.5, 9.41], [-2.17, 0.02, 9.47], [-4.34, 6.13, 11.6], [-2.17, 4.61, 11.59], [-4.34, 3.07, 11.56], [-2.17, 3.07, 13.74], [-4.34, 1.54, 13.74], [-2.17, 0.0, 13.74], [-4.34, 0.0, 15.91], [-2.17, 4.61, 15.91], [-4.34, 3.07, 15.91], [-2.17, 3.07, 18.08], [-4.34, 1.54, 18.08], [-2.17, 0.0, 18.08], [-4.34, 0.0, 20.25], [-2.17, 4.61, 20.25], [-4.34, 3.07, 20.25], [-2.17, 3.07, 22.43], [-4.34, 1.54, 22.43], [-2.17, 0.0, 22.43], [-4.36, 6.13, 24.58], [-2.16, 4.6, 24.55], [-4.35, 3.08, 24.58], [-2.16, 3.09, 26.69], [-4.38, 1.51, 26.71], [-2.16, 0.06, 26.66], [-4.36, 6.07, 28.83], [-2.21, 4.66, 28.68], [-4.21, 3.04, 28.83], [-8.68, 6.14, 7.37], [-6.51, 4.65, 7.37], [-8.68, 2.97, 7.06], [-6.51, 3.09, 9.34], [-0.0, 1.5, 9.41], [-6.51, 0.02, 9.47], [-8.68, 6.13, 11.6], [-6.51, 4.61, 11.59], [-8.68, 3.07, 11.56], [-6.51, 3.07, 13.74], [0.0, 1.54, 13.74], [-6.51, 0.0, 13.74], [-8.68, 0.0, 15.91], [-6.51, 4.61, 15.91], [-8.68, 3.07, 15.91], [-6.51, 3.07, 18.08], [-8.68, 1.54, 18.08], [-6.51, 0.0, 18.08], [-8.68, 0.0, 20.25], [-6.51, 4.61, 20.25], [-8.68, 3.07, 20.25], [-6.51, 3.07, 22.43], [-8.68, 1.54, 22.43], [-6.51, 0.0, 22.43], [-8.67, 6.14, 24.59], [-6.53, 4.61, 24.61], [-8.67, 3.06, 24.6], [-6.49, 3.05, 26.79], [-8.68, 1.55, 26.8], [-6.57, 6.1, 26.83], [-0.2, 0.23, 29.13], [-6.37, 4.53, 28.92], [-0.02, 3.26, 28.84], [-1.77, 5.63, 40.94], [-0.32, 4.57, 40.45], [-1.77, 1.38, 40.4], [-1.77, 3.35, 40.02], [-0.32, 4.97, 38.65], [-1.77, 3.83, 38.17], [-0.32, 0.77, 38.13], [-0.32, 2.71, 37.65], [-1.77, 4.35, 36.35], [-0.32, 3.22, 35.84], [-1.77, 0.15, 35.84], [-1.77, 2.09, 35.32], [-0.32, 3.73, 34.03], [-1.77, 2.6, 33.5], [-0.32, 5.68, 33.56], [-0.32, 1.47, 33.01], [-1.79, 3.13, 31.66], [-0.3, 2.05, 31.12], [-1.78, 5.1, 31.25], [-1.66, 0.88, 30.51], [-4.66, 5.63, 40.94], [-3.21, 4.57, 40.45], [-4.66, 1.38, 40.4], [-4.66, 3.35, 40.02], [-3.21, 4.97, 38.65], [-4.66, 3.83, 38.17], [-3.22, 0.77, 38.13], [-3.22, 2.71, 37.65], [-4.66, 4.35, 36.35], [-3.22, 3.22, 35.84], [-4.66, 0.15, 35.84], [-4.66, 2.09, 35.33], [-3.22, 3.72, 34.03], [-4.66, 2.57, 33.51], [-3.21, 5.67, 33.55], [-3.2, 1.45, 32.99], [-4.66, 3.06, 31.71], [-3.23, 2.0, 31.07], [-4.69, 5.02, 31.28], [-4.66, 0.8, 30.61], [-7.56, 5.63, 40.94], [-6.11, 4.57, 40.45], [-7.56, 1.38, 40.4], [-7.56, 3.35, 40.02], [-6.11, 4.97, 38.65], [-7.56, 3.83, 38.17], [-6.11, 0.77, 38.13], [-6.11, 2.71, 37.65], [-7.56, 4.35, 36.35], [-6.11, 3.22, 35.84], [-7.56, 0.15, 35.84], [-7.56, 2.09, 35.33], [-6.11, 3.72, 34.03], [-7.56, 2.59, 33.52], [-6.12, 5.67, 33.56], [-6.12, 1.45, 33.0], [-7.54, 3.13, 31.71], [-6.11, 2.02, 31.1], [-7.56, 5.08, 31.26], [-7.59, 0.87, 30.6]], "relaxed_positions_A": [[-4.34, 6.14, 7.37], [-2.17, 4.65, 7.37], [-4.34, 2.97, 7.06], [-2.17, 3.09, 9.34], [-4.34, 1.5, 9.41], [-2.17, 0.02, 9.47], [-4.34, 6.13, 11.6], [-2.17, 4.61, 11.59], [-4.34, 3.07, 11.56], [-2.17, 3.07, 13.74], [-4.34, 1.54, 13.74], [-2.17, 0.0, 13.74], [-4.34, 0.0, 15.91], [-2.17, 4.61, 15.91], [-4.34, 3.07, 15.91], [-2.17, 3.07, 18.08], [-4.34, 1.54, 18.08], [-2.17, 0.0, 18.08], [-4.34, 0.0, 20.25], [-2.17, 4.61, 20.25], [-4.34, 3.07, 20.25], [-2.17, 3.07, 22.43], [-4.34, 1.54, 22.43], [-2.17, 0.0, 22.43], [-4.37, 6.13, 24.59], [-2.17, 4.59, 24.58], [-4.36, 3.07, 24.58], [-2.2, 3.08, 26.73], [-4.39, 1.5, 26.72], [-2.19, 0.01, 26.72], [-4.4, 6.06, 28.87], [-2.28, 4.63, 28.8], [-4.3, 3.04, 28.83], [-8.68, 6.14, 7.37], [-6.51, 4.65, 7.37], [-8.68, 2.97, 7.06], [-6.51, 3.09, 9.34], [-0.0, 1.5, 9.41], [-6.51, 0.02, 9.47], [-8.68, 6.13, 11.6], [-6.51, 4.61, 11.59], [-8.68, 3.07, 11.56], [-6.51, 3.07, 13.74], [0.0, 1.54, 13.74], [-6.51, 0.0, 13.74], [-8.68, 0.0, 15.91], [-6.51, 4.61, 15.91], [-8.68, 3.07, 15.91], [-6.51, 3.07, 18.08], [-8.68, 1.54, 18.08], [-6.51, 0.0, 18.08], [-8.68, 0.0, 20.25], [-6.51, 4.61, 20.25], [-8.68, 3.07, 20.25], [-6.51, 3.07, 22.43], [-8.68, 1.54, 22.43], [-6.51, 0.0, 22.43], [-8.69, 6.13, 24.61], [-6.54, 4.6, 24.61], [-8.69, 3.05, 24.6], [-6.53, 3.05, 26.79], [-8.71, 1.52, 26.82], [-6.58, 6.1, 26.82], [-0.16, 0.25, 29.15], [-6.42, 4.53, 28.93], [-0.05, 3.26, 28.84], [-1.69, 5.69, 40.97], [-0.24, 4.62, 40.48], [-1.69, 1.43, 40.43], [-1.69, 3.41, 40.05], [-0.24, 5.02, 38.68], [-1.69, 3.89, 38.2], [-0.25, 0.82, 38.16], [-0.24, 2.76, 37.68], [-1.69, 4.4, 36.38], [-0.24, 3.27, 35.87], [-1.69, 0.2, 35.87], [-1.69, 2.14, 35.36], [-0.24, 3.79, 34.07], [-1.69, 2.65, 33.53], [-0.24, 5.75, 33.6], [-0.25, 1.53, 33.04], [-1.7, 3.2, 31.72], [-0.23, 2.11, 31.14], [-1.67, 5.18, 31.32], [-1.59, 0.94, 30.55], [-4.58, 5.69, 40.97], [-3.14, 4.62, 40.48], [-4.58, 1.43, 40.43], [-4.58, 3.41, 40.05], [-3.14, 5.02, 38.68], [-4.59, 3.89, 38.2], [-3.14, 0.82, 38.16], [-3.14, 2.76, 37.68], [-4.59, 4.4, 36.38], [-3.14, 3.27, 35.87], [-4.59, 0.2, 35.87], [-4.59, 2.14, 35.36], [-3.14, 3.78, 34.06], [-4.58, 2.63, 33.54], [-3.13, 5.74, 33.59], [-3.12, 1.51, 33.02], [-4.58, 3.15, 31.75], [-3.14, 2.1, 31.08], [-4.58, 5.11, 31.35], [-4.58, 0.88, 30.63], [-7.48, 5.69, 40.97], [-6.03, 4.62, 40.48], [-7.48, 1.43, 40.43], [-7.48, 3.41, 40.05], [-6.03, 5.02, 38.68], [-7.48, 3.89, 38.2], [-6.03, 0.82, 38.16], [-6.03, 2.76, 37.68], [-7.48, 4.4, 36.38], [-6.03, 3.27, 35.87], [-7.48, 0.2, 35.87], [-7.48, 2.14, 35.36], [-6.03, 3.78, 34.06], [-7.48, 2.65, 33.54], [-6.04, 5.74, 33.58], [-6.04, 1.51, 33.01], [-7.46, 3.2, 31.74], [-6.03, 2.12, 31.11], [-7.49, 5.17, 31.33], [-7.52, 0.92, 30.6]], "largest_force_eV_per_A": 0.076}, "notes_on_the_results": {"known_limit": "Against measurements of liquid metals on crystals with a gap, this method's works of separation did worse than predicting no change. They are those of ideal, clean faces, and can be many times the measured ones, above all on diamond, SiC and nitrides. Our DFT code often warns that a k-mesh, which is shifted off Γ, lacks the crystal's symmetry. For 107 bulk crystals with that warning, the HSE06 gaps were within 0.1 eV of VASP's. Its effect on the slabs is untested. ", "warnings": ["Alone, the slab of TaRuSb has states deep in its gap, as a face that isn't fully reconstructed does. Its bare levels, the dipole and the work may therefore be far from a real surface's."]}, "run_times": ["structure search with the learned potential PET-MAD and D3 (126 atoms): 232 s on 16 vCPUs (AMD EPYC).", "r²SCAN+rVV10 potentials and edges of a bulk crystal in our DFT code (3 atoms): 5 s on 16 vCPUs (AMD EPYC).", "HSE06 band edges of a bulk crystal in our DFT code (3 atoms): 8 s on 16 vCPUs (AMD EPYC).", "r²SCAN+rVV10 relaxation of a slab in our DFT code, 3 runs (60 to 126 atoms): 42 to 1,399 s each on 16 vCPUs (AMD EPYC, Intel Xeon).", "r²SCAN+rVV10 single point of a slab in our DFT code, 3 runs (60 to 126 atoms): 52 to 770 s each on 16 vCPUs (AMD EPYC)."]}